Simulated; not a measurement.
{"formula": "SrSe3", "space_group": "Aea2", "property": "Bader charges", "method": {"name": "r²SCAN+rVV10, with Bader's analysis of the density", "program": "our DFT code", "known_error": "In our tests on over 100 crystals, our DFT code's and VASP's mean charges of an element differed by 0.01 e in the median, and by about 0.3 e at most, in perchlorates, where our DFT code's match a calculation with all the electrons."}, "notes": ["Sites are numbered by element in the order of the structure's list, and are given only where an element's atoms differ by 0.05 e or more.", "A Bader charge is not an oxidation state: in a salt it's usually smaller, and in an alloy it also counts how the atoms share the space.", "Our own script averages the atoms' charges, and gives any maximum of the density on a bond between two like atoms of a non-metal or metalloid to those atoms."], "caution": "The crystal's structure or ground state is in some doubt; see the notes after the results.", "values": {"mean_charges_e": {"Sr": 1.53, "Se": -0.51}, "charges_of_unlike_sites_e": {"Se1": -0.19, "Se2": -0.67}, "mean_basin_volumes_Å3": {"Sr": 19.7, "Se": 31.2}}, "structure": {"cell": {"a": 7.121, "b": 8.467, "c": 7.515}, "sites": [["Sr", "4a", 0, 0, 0], ["Se", "4a", 0, 0, 0.4626], ["Se", "8b", 0.1526, 0.1772, 0.6593]], "relaxed_in": "r²SCAN+rVV10", "starting_structure": "a guess, made by putting other elements into another crystal's structure, and relaxing or resizing it with learned potentials"}, "ground_state": {"method": "r²SCAN+rVV10", "program": "our DFT code", "energy_above_hull_meV_per_atom": 53, "magnetic_order": "none"}, "notes_on_the_results": {"notes": ["The remaining notes are on the crystal's structure and ground state.", "Another structure of this formula, one built by analogy with a form of BaSe₃, in space group P-42_1m, lies 21 meV per atom below the crystal.", "At its size, the gap in r²SCAN+rVV10 is typically 20 to 40% too narrow, by our tests, and can be under half the real one."]}, "run_times": {"this_property": ["Our DFT code, r²SCAN+rVV10 single point with Bader charges (8 atoms, 192 k-points): 53 s on 4 vCPUs (Intel Xeon)."]}}